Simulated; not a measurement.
{"property": "nucleation of a metal on a surface: a small cluster, flat against heaped", "metal": "Pt", "atoms": 2, "substrate": "bare WC(0001), ending in W", "series": ["Pt clusters on bare WC(0001), ending in W, by the number of atoms", "Clusters of 2 atoms on bare WC(0001), ending in W, by the metal", "Clusters of 2 Pt atoms, by the substrate"], "slab": "The slab was cut from the bulk crystal, with 7 atomic layers, and W outermost on both sides. The lowest 3 are held at the bulk's places. Its cell has 84 atoms.", "method": "Plane-wave PAW DFT, with a dipole correction, a 3×3 k-mesh and 0.15 eV of Gaussian smearing, from which the energies are extrapolated to none. r²SCAN+rVV10 (cutoff 570 eV) chose the structures. RPBE (420 eV) and PBEsol (420 eV) relaxed those again wherever they give a value, with no wider search. All are on r²SCAN+rVV10's lattice. In the DFT code each final energy had a search for lower electronic states with collinear spins, which doesn't try every magnetic order. There is no spin–orbit, zero-point or thermal term, and no vibrations were calculated. The free atom is in each method's lowest state, which needn't be the real atom's.", "search": "The learned potentials PET-MAD-S v1.6.0 and PET-OMat-S v1.0.0 (with D3) and a third one relaxed 350 random, grown and altered starts, and any that split or came within 4.3 Å of its periodic image was dropped. r²SCAN+rVV10 at 450 eV on a 2×2 k-mesh shifted off Γ began to relax 11 of their low structures, and went on with 3, of which 2 had the full settings. A potential also chose some of the relaxations' steps, but every structure here ends on DFT's own forces (at most 0.06 eV/Å, or 0.08 in the other relaxed methods).", "definitions": "A cluster is heaped if an atom sits on top of others, or stands over 1.2 Å above one and clearly further from the slab, so an upright one counts. Any other is called flat, and can be tilted, puckered or even three-dimensional. Either may be a saddle. One under which a bond of the slab has parted counts apart, as reacted. Reactions, alloying and defects weren't searched for. But for their difference, the energies are of the lower of flat and heaped, and a positive binding is a gain.", "known_errors": "This method missed our own marks against measurements. In r²SCAN+rVV10, dimers' binding on metals had a median error of 47% (0.09 eV; always guessing the measured median gives 34%), too strong in 6 of 14, with the right sign in 10 of 11 changes over 0.1 eV. Lone atoms' binding, nearly all on metals, had a median error of 26% (0.53 eV; always guessing the measured median gives 15%), too strong in 21 of 26, with the right sign in 48 of 62 changes over 0.1 eV. Whether the flat cluster of six is the lower gave the observed wetting in 50 of 59 pairs, and wrongly said 'wets' in 9 and 'does not wet' in 0, while guessing that metals alone are wetted gets 50. No nitride, silica or passivated face was among these. A search of twice the effort from another seed, on 25 random pairs of this sort, ended over 0.1 eV lower for 8 of 129 structures and as much higher for 1 (by at most 1.2 eV, or 11% of that one's binding against free atoms). It found 6 forms that the first hadn't, and missed 3. With a denser mesh (and a metal one layer thicker) or a wider sheet, the binding per atom of 12 clusters of four against free atoms moved by at most 0.09 eV (2%). Heaped less flat moved by at most 0.11 eV (10% of its mean size), but for one case whose new search missed the lowest heap, by 2.0 eV.", "doubts": ["Some of these results are doubtful; see the notes after them."], "energies_eV": {"heaped less flat, for the whole cluster (positive if flat is lower)": {"r²SCAN+rVV10": 4.2, "RPBE": 3.37, "PBEsol": 4.05}, "binding per atom, against lone adatoms": {"r²SCAN+rVV10": 0.02, "RPBE": -0.03, "PBEsol": 0.03}, "binding of the last atom, against a lone adatom": {"r²SCAN+rVV10": 0.05, "RPBE": -0.05, "PBEsol": 0.06}, "energy per atom over the bulk metal": {"r²SCAN+rVV10": -0.61, "RPBE": -0.83, "PBEsol": -0.58}, "binding per atom, against free atoms": {"r²SCAN+rVV10": 6.72, "RPBE": 5.66, "PBEsol": 7.0}}, "agreement_on_the_sign": {"heaped less flat, for the whole cluster (positive if flat is lower)": "all 3 methods agree", "binding per atom, against lone adatoms": "too close to tell, as a value is within 0.04 eV of zero"}, "structures_in_r²SCAN+rVV10": {"surface_cell_ang": [[10.07, 0.0], [-5.04, 8.72]], "flat": {"shape": "a line", "raised_atoms": 0, "distances_between_neighbours_ang": [2.92], "each_atom's_nearest_in_the_slab_ang": ["W 2.55, W 2.57, W 2.59", "W 2.55, W 2.57, W 2.59"], "heights_over_the_clean_slab's_highest_atom_but_H_ang": [1.94, 1.94], "largest_move_of_a_slab_atom_but_H_ang": 0.08, "bader_charge_e": -1.5, "atoms'_Hirshfeld_moments_muB": [0.0, 0.0], "moment_of_the_cell_muB": 0.0, "work_function_eV": 4.47, "binding_within_the_cluster_lifted_off_and_frozen_eV": 2.03, "binding_of_that_frozen_cluster_to_the_slab_eV": 11.42, "distance_to_its_periodic_image_ang": 7.7, "atoms_from_its_middle_ang": ["Pt -1.26 0.73 0.00", "Pt 1.26 -0.73 0.00"], "nearest_slab_atoms_ang": ["W 2.14 0.73 -1.90", "W -0.43 2.22 -1.90", "W -0.47 -0.81 -1.89", "W -3.01 0.70 -1.91", "W 2.11 -2.25 -1.91", "C -1.29 0.69 -3.26", "C 1.24 -0.77 -3.26"]}, "heaped": {"shape": "a line", "raised_atoms": 1, "distances_between_neighbours_ang": [2.4], "each_atom's_nearest_in_the_slab_ang": ["W 4.60", "W 2.55, W 2.56, W 2.56"], "heights_over_the_clean_slab's_highest_atom_but_H_ang": [4.35, 1.95], "largest_move_of_a_slab_atom_but_H_ang": 0.05, "bader_charge_e": -0.93, "atoms'_Hirshfeld_moments_muB": [0.9, 0.1], "moment_of_the_cell_muB": 1.1, "work_function_eV": 5.29, "binding_within_the_cluster_lifted_off_and_frozen_eV": 3.58, "binding_of_that_frozen_cluster_to_the_slab_eV": 5.67, "distance_to_its_periodic_image_ang": 10.1, "atoms_from_its_middle_ang": ["Pt 0.02 0.04 1.20", "Pt -0.02 -0.04 -1.20"], "nearest_slab_atoms_ang": ["W 0.83 1.43 -3.11", "W -1.73 -0.04 -3.11", "W 0.84 -1.52 -3.11", "C -0.02 -0.04 -4.48"]}}, "lone_adatom": {"binding_against_the_free_atom_eV": {"r²SCAN+rVV10": 6.7, "RPBE": 5.69, "PBEsol": 6.97}, "in_r²SCAN+rVV10": {"each_atom's_nearest_in_the_slab_ang": ["W 2.56, W 2.56, W 2.56"], "heights_over_the_clean_slab's_highest_atom_but_H_ang": [1.92], "largest_move_of_a_slab_atom_but_H_ang": 0.06, "bader_charge_e": -0.77, "atoms'_Hirshfeld_moments_muB": [0.0], "moment_of_the_cell_muB": 0.0, "work_function_eV": 4.68}}, "free_atom's_unpaired_electrons": {"r²SCAN+rVV10": 2.0, "RPBE": 2.0, "PBEsol": 2.0}, "bulk_metal_cohesive_energy_eV": {"r²SCAN+rVV10": 6.11, "RPBE": 4.83, "PBEsol": 6.41}, "clean_slab_in_r²SCAN+rVV10": {"work_function_eV": 5.18}, "notes_on_the_results": {"doubts": ["The program questioned the state or energy of the free atom in PBEsol (fractionally_occupied_shell)."]}, "run_times": ["relaxations with a learned potential, and not DFT, 6 runs (85 to 86 atoms): 1 to 11 s each on one shared H100.", "search for a cluster's structures on the learned potential PET-MAD-S v1.6.0, 2 runs (85 to 86 atoms): 111 to 285 s each on 8 vCPUs (AMD EPYC, Intel Xeon).", "search for a cluster's structures on the learned potential PET-OMat-S v1.0.0, 2 runs (85 to 86 atoms): 79 to 219 s each on 8 vCPUs (Intel Xeon).", "r²SCAN+rVV10 points of a first look at a cluster, in the DFT code, 5 runs (85 to 86 atoms): 47 to 86 s each on 8 vCPUs (AMD EPYC, AMD EPYC 9755, Intel Xeon).", "r²SCAN+rVV10 points of a first look at a cluster (first steps chosen on PET-MAD-S v1.6.0, corrected to them), in the DFT code, 7 runs (85 to 86 atoms): 54 to 268 s each on 8 vCPUs (AMD EPYC, AMD EPYC 9755, Intel Xeon).", "r²SCAN+rVV10 points of a first look at a cluster (first steps chosen on PET-OMat-S v1.0.0, corrected to them), in the DFT code, 5 runs (85 to 86 atoms): 77 to 106 s each on 8 vCPUs (AMD EPYC 9755, Intel Xeon).", "r²SCAN+rVV10 points that relax a cluster (first steps chosen on PET-OMat-S v1.0.0, corrected to them), in the DFT code (86 atoms): 562 s on 8 vCPUs (Intel Xeon).", "r²SCAN+rVV10 points that relax a cluster (first steps chosen on PET-MAD-S v1.6.0, corrected to them), in the DFT code (86 atoms): 66 s on 8 vCPUs (Intel Xeon).", "r²SCAN+rVV10 points that relax a cluster, with the search for lower states, in the DFT code, 2 runs (85 to 86 atoms): 784 to 1,516 s each on 16 vCPUs (AMD EPYC, Intel Xeon).", "r²SCAN+rVV10 points that relax a cluster, with the search for lower states (first steps chosen on PET-MAD-S v1.6.0, corrected to them), in the DFT code (86 atoms): 8,198 s on 16 vCPUs (Intel Xeon).", "RPBE points that relax a cluster, with the search for lower states, in the DFT code, 2 runs (85 to 86 atoms): 185 to 430 s each on 16 vCPUs (AMD EPYC, Intel Xeon).", "PBEsol points that relax a cluster, with the search for lower states, in the DFT code, 2 runs (85 to 86 atoms): 262 to 410 s each on 16 vCPUs (AMD EPYC 9755, Intel Xeon).", "r²SCAN+rVV10 single points of a cluster lifted off its slab, with the search for lower states, in the DFT code, 2 runs (2 atoms): 301 to 357 s each on 8 vCPUs (Intel Xeon).", "RPBE points that relax a cluster, with the search for lower states (first steps chosen on PET-MAD-S v1.6.0, corrected to them), in the DFT code (86 atoms): 414 s on 16 vCPUs (AMD EPYC).", "PBEsol points that relax a cluster, with the search for lower states (first steps chosen on PET-MAD-S v1.6.0, corrected to them), in the DFT code (86 atoms): 370 s on 16 vCPUs (Intel Xeon).", "r²SCAN+rVV10 relaxation of a clean slab (84 atoms): 321 s on 16 vCPUs (AMD EPYC).", "test of whether clusters break a slab's bonds, on the learned potential PET-MAD-S v1.6.0 (88 atoms): 66 s on 4 vCPUs (Intel Xeon).", "test of whether clusters break a slab's bonds, on the learned potential PET-OMat-S v1.0.0 (88 atoms): 42 s on 4 vCPUs (Intel Xeon).", "drawing of a cluster's random starts, 14 runs (85 to 90 atoms): 2 to 6 s each on 4 vCPUs (Intel Xeon).", "RPBE relaxation of a clean slab, 2 runs (84 atoms): 19 to 276 s each on 16 vCPUs (AMD EPYC).", "PBEsol relaxation of a clean slab, 2 runs (84 atoms): 14 to 209 s each on 16 vCPUs (AMD EPYC).", "r²SCAN+rVV10 single point of a clean slab, with the search for lower states, in the DFT code (84 atoms): 709 s on 16 vCPUs (AMD EPYC).", "r²SCAN+rVV10 states of a free atom in the DFT code (1 atoms): 323 s on 8 vCPUs (AMD EPYC).", "r²SCAN+rVV10 relaxation of a bulk metal in the DFT code (1 atoms): 10 s on 8 vCPUs (AMD EPYC).", "RPBE single point of a clean slab, with the search for lower states, in the DFT code (84 atoms): 190 s on 16 vCPUs (AMD EPYC).", "RPBE states of a free atom in the DFT code (1 atoms): 24 s on 8 vCPUs (AMD EPYC).", "RPBE relaxation of a bulk metal in the DFT code (1 atoms): 8 s on 8 vCPUs (AMD EPYC).", "PBEsol single point of a clean slab, with the search for lower states, in the DFT code (84 atoms): 194 s on 16 vCPUs (AMD EPYC).", "PBEsol states of a free atom in the DFT code (1 atoms): 16 s on 8 vCPUs (AMD EPYC).", "PBEsol relaxation of a bulk metal in the DFT code (1 atoms): 7 s on 8 vCPUs (AMD EPYC)."]}